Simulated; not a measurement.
{"material": "Fm-3m Li₂O(111) on P-3m1 MgO₂H₂(0001)", "family": "junctions of semiconductors and insulators", "design": {"substrate": "MgO2H2", "film": "Li2O", "fit": 1}, "method": "One abrupt interface between two stoichiometric slabs in vacuum, at 0 K, with the film strained to the substrate. Indices are on the axes of each space group's standard setting. Each crystal was relaxed beforehand in r²SCAN+rVV10 in VASP. The learned potential PET-MAD ranked its faces and endings, and with D3 chose the arrangement, and but for magnetic metals and some other magnets set the film's thinning and inner displacements and each slab's far face, which DFT holds as they are. r²SCAN+rVV10 in our DFT code (PAW, 480 eV, dipole correction) relaxed up to 6 Å on each side of the interface, and the same atoms of each slab alone, for up to three pairs of endings. The values are those of the pair with the highest work of separation less the cost of its two cuts, which is the potential's less what the bare slabs gain in DFT. Band edges are those of the unstrained bulk crystals in HSE06, plus any spin–orbit shift from r²SCAN in VASP, lined up by the atoms' potentials in each slab's middle, and followed to the interface along any field there.", "check_against_measurements": {"summary": "The valence offsets were compared with published measurements on 103 pairs, whatever face was measured, and the conduction offsets on 40, many of them derived from measured gaps. They were 0.91 and 0.93 eV off (root mean square). Half of the valence offsets were within 0.38 eV, but 19 missed by over 1 eV, and the worst by 3.9 eV. Sorted afterwards, those with a face that is said to be made neutral by a partly filled plane, or with a warning of a field, did no better than predicting no change, and those with a gap of over 6 eV were about 1.2 eV off. The work and the dipole are unchecked. About a fifth of the library was added after this comparison: most of its magnets, ordered alloys and semimetals, every crystal of over 24 atoms, and those with Pr, Nd or a noble gas.", "properties": {"valence offset": {"bar": "missed, with a mean error in a change of 0.92 eV, against a bar of 0.35 and 1.76 for predicting no change", "least_change_taken_as_resolved": "0.95 eV"}, "conduction offset": {"bar": "missed, with a mean error in a change of 0.70 eV, against a bar of 0.35 and 1.42 for predicting no change", "least_change_taken_as_resolved": "0.95 eV"}}}, "known_limit": "Our DFT code often warns that a k-mesh, which is shifted off Γ, lacks the crystal's symmetry. For 107 bulk crystals with that warning, the HSE06 gaps were within 0.1 eV of VASP's. Its effect on the slabs is untested.", "warnings": ["Nothing tests how far the two crystals would react in time, or whether this interface could be grown. Other faces, endings or oxygen contents can give very different values."], "substrate": {"formula": "MgO2H2", "space_group": "P-3m1", "lattice_lengths_A": [3.12, 3.12, 4.574], "face": "(0001)", "cells_in_the_ending": 1, "outer_planes_before_relaxing": "H, O at 1.0 Å, Mg at 2.0 Å", "on_the_relaxed_bare_face": "each element's outermost atom lies at a depth of 0.0 Å for H, 1.0 Å for O and 2.0 Å for Mg", "hse06_gap_eV": 6.54, "r2scan_rvv10_gap_without_spin_orbit_coupling_eV": 5.34, "spin_orbit_coupling_included": false, "bare_ionisation_energy_eV": 5.52, "bare_electron_affinity_eV": -1.02}, "film": {"formula": "Li2O", "space_group": "Fm-3m", "lattice_lengths_A": [4.565, 4.565, 4.565], "face": "(111)", "cells_in_the_ending": 1, "outer_planes_before_relaxing": "Li, O at 0.7 Å, Li at 1.3 Å, Li at 2.6 Å", "on_the_relaxed_bare_face": "each element's outermost atom lies at a depth of 0.0 Å for Li and 0.7 Å for O", "note": "The lattice lengths are the unstrained crystal's, and the bare levels the strained film's.", "hse06_gap_eV": 6.67, "r2scan_rvv10_gap_without_spin_orbit_coupling_eV": 5.72, "spin_orbit_coupling_included": false, "bare_ionisation_energy_eV": 4.63, "bare_electron_affinity_eV": -2.04}, "fit": "1 cell of Li₂O(111) on 1 of MgO₂H₂(0001), with [01-1] along [11-20], in 8.4 Å² and 41 atoms; the film is strained by −3.4% and −3.4% in the plane and +1.8% along its normal", "values": {"valence_offset_eV": 1.21, "conduction_offset_eV": 1.33, "work_of_separation_J_per_m2": 0.82, "shortest_distance_across_A": 1.66, "interface_dipole_eV": 0.32, "alignment": "staggered (type II), with the lower conduction edge in MgO₂H₂ and the higher valence edge in Li₂O"}, "standard_errors": {}, "definitions": {"valence_offset_eV": "The film's valence edge less the substrate's.", "conduction_offset_eV": "The film's conduction edge less the substrate's.", "work_of_separation_J_per_m2": "The energy to part the interface into two relaxed slabs, with the film still strained.", "shortest_distance_across_A": "The shortest distance between an atom of the substrate and one of the film.", "interface_dipole_eV": "How far joining raises the film's levels against the substrate's, from where a common vacuum level puts them."}, "search": ["the learned potential PET-MAD, with D3's dispersion, relaxed 32 placings, and has a work of separation of 1.00 J/m² for this one", "MgO₂H₂ ends, before relaxing and in one cell of its face, in H, O at 1.0 Å, Mg at 2.0 Å", "Li₂O ends, before relaxing and in one cell of its face, in Li, O at 0.7 Å, Li at 1.3 Å, Li at 2.6 Å"], "other_endings": [], "bonding": "shortest distance across 1.66 Å (O–H, the film's atom first); contacts within 1.17 times their covalent radii and 0.7 Å of both atoms' shortest: Li–H 11.9 per nm² at 1.81 Å, Li–O 11.9 per nm² at 2.19 Å", "structure": {"cell_A": [[3.12, 0.0, 0.0], [-1.56, 2.702, 0.0], [0.0, 0.0, 50.4]], "symbols": "H O Mg O H H O Mg O H H O Mg O H H O Mg O H Li O Li Li O Li Li O Li Li O Li Li O Li Li O Li Li O Li", "substrate_atoms": 20, "positions_from_the_learned_potential_A": [[1.57, 0.89, 7.18], [1.56, 0.9, 8.14], [-1.56, 2.7, 9.16], [0.01, 1.8, 10.21], [0.0, 1.8, 11.17], [1.56, 0.9, 11.79], [1.56, 0.9, 12.75], [0.0, 0.0, 13.79], [0.0, 1.8, 14.83], [0.0, 1.8, 15.79], [1.56, 0.9, 16.36], [1.56, 0.9, 17.33], [0.0, 0.0, 18.36], [0.0, 1.8, 19.4], [-0.0, 1.81, 20.36], [1.55, 0.91, 20.98], [1.55, 0.9, 21.94], [1.54, 2.7, 22.98], [-0.05, 1.78, 24.04], [0.23, 1.95, 24.99], [0.44, 0.27, 43.22], [0.44, 2.08, 42.56], [2.0, 1.18, 41.89], [0.44, 2.07, 40.57], [2.0, 1.18, 39.89], [0.44, 0.27, 39.23], [2.0, 1.17, 37.92], [0.44, 0.27, 37.24], [0.44, 2.08, 36.57], [0.44, 0.27, 35.24], [0.44, 2.07, 34.56], [2.0, 1.17, 33.89], [0.44, 2.08, 32.56], [2.0, 1.17, 31.88], [0.44, 0.27, 31.21], [2.0, 1.17, 29.9], [0.44, 0.27, 29.23], [0.44, 2.08, 28.57], [0.44, 0.27, 27.24], [0.45, 2.08, 26.58], [1.98, 1.16, 25.83]], "relaxed_positions_A": [[1.57, 0.89, 7.18], [1.56, 0.9, 8.14], [-1.56, 2.7, 9.16], [0.01, 1.8, 10.21], [0.0, 1.8, 11.17], [1.56, 0.9, 11.79], [1.56, 0.9, 12.75], [0.0, 0.0, 13.79], [0.0, 1.8, 14.83], [0.0, 1.8, 15.79], [1.56, 0.9, 16.36], [1.56, 0.9, 17.33], [0.0, 0.0, 18.36], [0.0, 1.8, 19.4], [-0.0, 1.8, 20.36], [1.55, 0.9, 20.96], [1.54, 0.9, 21.92], [1.53, 2.69, 22.96], [-0.06, 1.77, 24.03], [0.24, 1.95, 24.96], [0.45, 0.28, 43.29], [0.45, 2.08, 42.64], [2.01, 1.18, 41.96], [0.45, 2.08, 40.64], [2.01, 1.18, 39.96], [0.45, 0.28, 39.3], [2.01, 1.18, 37.99], [0.45, 0.28, 37.32], [0.45, 2.08, 36.64], [0.45, 0.28, 35.31], [0.45, 2.08, 34.64], [2.01, 1.18, 33.96], [0.45, 2.08, 32.63], [2.01, 1.18, 31.95], [0.45, 0.28, 31.28], [2.01, 1.18, 29.95], [0.45, 0.28, 29.27], [0.45, 2.08, 28.6], [0.45, 0.27, 27.27], [0.46, 2.08, 26.6], [1.99, 1.16, 25.84]], "largest_force_eV_per_A": 0.039}, "run_times": ["structure search with the learned potential PET-MAD and D3 (41 atoms): 103 s on 16 vCPUs (AMD EPYC).", "r²SCAN+rVV10 potentials and edges of a bulk crystal in our DFT code, 2 runs (3 to 5 atoms): 3 to 4 s each on 16 vCPUs (AMD EPYC).", "HSE06 band edges of a bulk crystal in our DFT code, 2 runs (3 to 5 atoms): 4 to 7 s each on 16 vCPUs (AMD EPYC).", "r²SCAN+rVV10 relaxation of a slab in our DFT code, 3 runs (20 to 41 atoms): 22 to 61 s each on 16 vCPUs (Intel Xeon).", "r²SCAN+rVV10 single point of a slab in our DFT code, 3 runs (20 to 41 atoms): 10 to 44 s each on 16 vCPUs (AMD EPYC, Intel Xeon)."]}